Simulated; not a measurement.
{"reaction": "Ru(C2H5)Cp(CO)2 + CH3SH → Ru(C2H5)(CH3S)(CO)2 + CpH", "what": "Protolysis in the gas: the CH3S of CH3SH takes the place of Cp on Ru, and that leaves with its H.", "abbreviations": {"CpH": "cyclopentadiene, C5H6", "Cp": "cyclopentadienyl, C5H5"}, "about": "One reaction of two uncharged molecules in the gas. The first is a precursor for atomic layer or chemical vapour deposition, a fragment of one or the product of its earlier exchanges, and the other a co-reactant, etchant, by-product or radical that it may meet. Such reactions run where doses overlap, and are only analogues of those on a surface. The reaction was listed by rule, so the same pair may react faster in another way, and its molecules may never have been made. Each is taken as a monomer, though some, such as BH3 and many of Al's, dimerise. Formulas show which atoms are joined, and no multiple bonds.", "method": {"program": "PySCF 2.15.1, in Gaussian basis sets with density fitting. Elements beyond Kr have scalar-relativistic core potentials, and lighter ones no relativity.", "search": "The learned potential OrbMol-v2 searched each molecule's shapes, conformers and spins. It sought the path from random guesses with the bonds half made, and by drawing the free molecules together, and followed each saddle down on both sides. Isomers of one complex are taken to interconvert freely.", "structures": "The lowest few forms of each molecule and the lowest path's saddles were relaxed in ωB97X-D3(BJ), in def2-TZVP with def2-SVP on C and H. So were that path's intermediates, and the reactants' complex and the deepest one where the potential binds them by over 34 kJ/mol, in one whole spin. That functional also gave the harmonic vibrations (by finite differences), the dipoles, the Mayer bond orders and the Hirshfeld charges, whose free atoms are spherical, spin-restricted Hartree–Fock ones.", "energies": "Single points on those structures in def2-TZVPD, with no counterpoise correction. ωB97M-V is the main method, and each molecule has the spin that is lowest in it. Open shells are unrestricted, and so is a singlet saddle, pair's complex or molecule with a partly filled d shell, where ωB97X-D3(BJ) finds that lower. Those states were tested for stability only in that functional, from which the others start. The d⁰ molecules of Cr, Ru and Os were tested too, unless a doubt says otherwise, but are taken as open shells only where all four functionals prefer that by 8 kJ/mol or more, since exact exchange favours it. Other singlet molecules are restricted and untested. r²SCAN has no exact exchange, and usually puts barriers too low. Spin–orbit coupling is left out, but for the levels of free O, OH and halogen atoms, which are from separate first-order PBE0 runs in our DFT code.", "thermal_terms": "Ideal gases at 1 bar, of rigid rotors with unscaled harmonic vibrations, each in one conformer. The entropy of modes under about 100 cm⁻¹ is damped by Grimme's formula. All the methods share these terms.", "rates": "Transition-state theory from the free reactants over each saddle, with Eckart's tunnelling. That is in series with their meeting, as hard spheres 5 Å across, and with the products' parting, by detailed balance with such a meeting (or for a single product, with its falling apart at kT/h). They're forward rates, in the limit of high pressure, with any complex in a steady state. An error of 10 kJ/mol changes one eightfold at 300 °C. The shared entropies' error can be tenfold too, and isn't in the spread."}, "known_errors": ["Against measurements on small molecules, ωB97M-V missed three of our five marks. Its reaction enthalpies are off by 7 kJ/mol on average (8%) in 27 cases with no transition metal, which passed, and by 20 (24%) in 14 with one, which missed. Its 16 rates of abstraction are off threefold on average, which passed. Its 12 other rates are off twentyfold, and their changes between like cases by 106%, which missed. The worst are its only two of transition metals: Ti(NMe2)4 with NH3 is ten million times too slow, for no known reason, and Fe(CO)4 with H2, which changes spin, 20,000 times too fast. Its 20 activation energies are off by 7 kJ/mol (42%), which missed. In that order CCSD(T), which lacks that Ti case, is off by 6%, 16%, elevenfold, eightfold and 21%. Four more cases have no calculated rate. Nearly all the rates are of silanes and germanes, and none is of Mo, W, Ru, Rh or Ir, nor of an exchange between centres, a silylation, an addition to an oxo or a transfer of O.", "In 47 random cases with a rate, most of them small, a separate search from other random starts gave one over ten times higher in 1 (2%), by 300,000 times, and over ten times lower in 2.", "DFT refines only the potential's lowest saddle for a stage, unless that fails. "], "molecules": {"Ru(C2H5)Cp(CO)2": {"spin": "singlet", "reacting_bonds": ["Ru–C 2.25 Å, order 0.38; summed over that group's 5 donor atoms, 1.82"], "charges_e": ["Ru +0.33"], "dipole_D": 2.94, "symmetry_number": 1}, "CH3SH": {"spin": "singlet", "reacting_bonds": ["H–S 1.34 Å, order 0.98"], "dipole_D": 1.59, "symmetry_number": 1}, "Ru(C2H5)(CH3S)(CO)2": {"spin": "singlet", "reacting_bonds": ["Ru–S 2.29 Å, order 1.01"], "charges_e": ["Ru +0.29"], "dipole_D": 1.84, "symmetry_number": 1}, "CpH": {"spin": "singlet", "reacting_bonds": ["H–C 1.11 Å, order 0.92"], "dipole_D": 0.49, "symmetry_number": 2}}, "reaction_enthalpy_at_298_K_kJ_mol": {"ωB97M-V": 140.1, "PW6B95-D3(BJ)": 127.8, "PBE0-D3(BJ)": 121.9, "r²SCAN-D4": 115.2, "range": "24.9 kJ/mol, 20% of their mean size", "signs": "agree"}, "of_which_zero_point_kJ_mol": 2.2, "reaction_entropy_at_298_K_J_mol_K": 15.3, "ωB97M-V_reaction_free_energy_at_1_bar_kJ_mol": {"100 °C": 134.5, "200 °C": 133.0, "300 °C": 131.7, "400 °C": 130.4}, "paths": [{"whole_spin": "singlet", "tries": 160, "path": "The lowest found. A lower one may exist.", "stages": [{"saddle_between": "the reactants' complex and the products' complex, by descents on the potential, whose saddle is like this one", "imaginary_mode_cm-1": "1141i", "enthalpy_over_the_free_reactants_at_298_K_kJ_mol": {"ωB97M-V": 121.0, "PW6B95-D3(BJ)": 112.9, "PBE0-D3(BJ)": 90.2, "r²SCAN-D4": 80.9, "range": "40.1 kJ/mol, 40% of their mean size", "signs": "agree"}, "of_which_zero_point_kJ_mol": -7.4, "entropy_at_298_K_J_mol_K": -180.9, "parting": ["Ru–C 2.43 Å, order 0.39; summed over that group's 5 donor atoms, 0.62", "H–S 1.62 Å, order 0.48"], "forming": ["Ru–S 2.38 Å, order 0.71", "H–C 1.41 Å, order 0.42"], "charge_on_the_first_reactants_atoms_e": -0.02, "structure_Å": "Ru 0.00 0.00 0.00; C 0.41 -2.02 0.02; H 1.37 -2.33 0.43; H 0.20 -2.54 -0.92; C -0.74 -2.05 1.00; H -1.17 -0.99 1.21; H -1.63 -2.58 0.64; H -0.46 -2.38 2.01; C -3.36 1.70 0.25; H -4.41 1.41 0.20; C -2.61 2.30 -0.84; H -3.05 2.83 -1.69; C -1.28 2.52 -0.36; H -0.50 3.08 -0.87; C -1.17 1.93 0.92; H -0.40 2.20 1.65; C -2.49 1.43 1.28; H -2.74 0.95 2.23; C 1.16 0.61 -1.28; O 1.89 0.96 -2.10; C 1.31 0.31 1.33; O 2.12 0.48 2.12; C -1.07 -0.04 -3.26; H -1.86 -0.25 -4.00; H -0.79 1.02 -3.32; H -0.19 -0.66 -3.50; S -1.69 -0.45 -1.62; H -2.35 1.01 -1.36"}], "lowest_complexes_found": [{"what": "the products' complex", "enthalpy_over_the_free_reactants_at_298_K_kJ_mol": {"ωB97M-V": 66.9, "PW6B95-D3(BJ)": 67.5, "PBE0-D3(BJ)": 57.3, "r²SCAN-D4": 52.4, "range": "15.1 kJ/mol, 25% of their mean size", "signs": "agree"}, "entropy_at_298_K_J_mol_K": -175.9, "parting": ["Ru–C 2.38 Å, order 0.41; summed over that group's 5 donor atoms, 0.78", "H–S 2.94 Å, order 0.00"], "forming": ["Ru–S 2.39 Å, order 0.94", "H–C 1.10 Å, order 0.90"], "charge_on_the_first_reactants_atoms_e": 0.2}]}], "rates": {"°C": [100, 200, 300, 400], "log10_rate_constant_cm3_per_molecule_and_s": {"ωB97M-V": [-32.9, -29.1, -26.6, -24.9], "PW6B95-D3(BJ)": [-31.7, -28.2, -25.9, -24.2], "PBE0-D3(BJ)": [-28.5, -25.7, -23.8, -22.5], "r²SCAN-D4": [-27.2, -24.7, -23.0, -21.7], "range": [5.7, 4.4, 3.6, 3.2]}, "ωB97M-V_log10_chance_per_collision": [-23.4, -19.7, -17.3, -15.5], "ωB97M-V_limited_at_300_°C_by": "a saddle", "ωB97M-V_tunnelling_factor_at_the_highest_saddle": [1.0, 1.0, 1.0, 1.0]}, "doubts": ["Some of these results are doubtful; see the notes after them."], "notes_on_the_results": {"doubts": ["On the potential the singlet saddle's descent towards the reactants stops in a strained form, about 95 kJ/mol over them. The way between the two wasn't sought, so the barrier may be higher."]}, "run_times": ["search over shapes, conformers and spins, with the learned potential OrbMol-v2, 4 runs (6 to 22 atoms): 18 to 219 s each on 4 vCPUs (AMD EPYC, Intel Xeon).", "ωB97X-D3(BJ) relaxations and vibrations, and single points in four functionals, in PySCF, 2 runs (17 to 22 atoms): 2,507 to 4,046 s each on 8 vCPUs (AMD EPYC).", "ωB97X-D3(BJ) relaxations and vibrations, and single points in four functionals, in PySCF, 2 runs (6 to 11 atoms): 39 to 154 s each on 4 vCPUs (AMD EPYC).", "search for a reaction's path, with the learned potential OrbMol-v2, 2 runs (28 atoms): 1,338 to 1,965 s each on 16 vCPUs (AMD EPYC).", "ωB97X-D3(BJ) saddle search and vibrations, and single points in four functionals, in PySCF (28 atoms): 2,722 s on 16 vCPUs (AMD EPYC).", "ωB97X-D3(BJ) relaxation of a complex, its vibrations, and single points in four functionals, in PySCF (28 atoms): 3,735 s on 16 vCPUs (AMD EPYC)."]}